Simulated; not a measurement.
{"formula": "Sc3TaRh12", "space_group": "P4/mmm", "property": "plasma frequency and Fermi velocity", "method": {"name": "r²SCAN", "program": "The DFT code and BoltzTraP2 26.3.1", "known_error": "In our tests on 28 metals, its plasma frequencies missed the measured ones by 13% in the median and were mostly too high, most of all in the magnets Fe and FeSn, at 1.7 and 2.6 times the measured."}, "notes": ["The sums over the Fermi surface are at 300 K, without spin–orbit coupling. The plasma frequency is Drude's, unscreened. All electrons are taken to have one mean free path λ, which isn't calculated. Correlations that make electrons heavier are left out."], "caution": "Some of these results are doubtful; see the notes after them.", "values": {"plasma_frequency_eV": 5.02, "rms_fermi_velocity_1e5_m_per_s": 4.1, "resistivity_times_mean_free_path_1e-16_ohm_m2": 9.02, "lowest_plasma_frequency_eV": 4.65, "highest_plasma_frequency_eV": 5.19, "resistivity_times_mean_free_path_along_best_axis_1e-16_ohm_m2": 8.32, "resistivity_times_mean_free_path_along_worst_axis_1e-16_ohm_m2": 10.8}, "structure": {"cell": {"a": 3.887, "c": 15.576}, "sites": [["Sc", "1a", 0, 0, 0], ["Sc", "2g", 0, 0, 0.2513], ["Ta", "1b", 0, 0, 0.5], ["Rh", "1c", 0.5, 0.5, 0], ["Rh", "1d", 0.5, 0.5, 0.5], ["Rh", "2h", 0.5, 0.5, 0.2507], ["Rh", "4i", 0, 0.5, 0.1254], ["Rh", "4i", 0, 0.5, 0.3792]], "relaxed_in": "r²SCAN", "starting_structure": "a guess, made by putting other elements into another crystal's structure, and relaxing or resizing it with learned potentials"}, "ground_state": {"method": "r²SCAN", "program": "dft", "energy_above_hull_meV_per_atom": 9, "magnetic_order": "none"}, "notes_on_the_results": {"notes": ["The plasma frequency is 5.19 eV in the ab plane and 4.65 along c, with a root mean square of 5.02. On their own k-mesh, these sums have 0.84 states per eV and atom at the Fermi level.", "The resistivity times λ is 8.32 × 10⁻¹⁶ Ω m² in the ab plane and 10.8 along c, with a harmonic mean of 9.02.", "A check of the slopes at some points suggests that the interpolation makes the plasma frequency about 5% too low."]}, "run_times": {"this_property": ["r²SCAN single point with band energies, 37 runs (16 atoms, 196 k-points): from 7 s (bands at 44 k-points) to 2.4 min (bands at 623 k-points) on 16 vCPUs (Intel Xeon), summing to 28 min.", "BoltzTraP2, band interpolation and Boltzmann transport, 5 runs (16 atoms, 20 bands): from 3 s (44 irreducible k-points) to 22 s (1,467 irreducible k-points) on 4 vCPUs (AMD EPYC), summing to 40 s.", "BoltzTraP2, band interpolation and Boltzmann transport, 2 runs (16 atoms, 20 bands): 75 s (3,900 irreducible k-points) and 10 min (10,584 irreducible k-points) on 32 vCPUs (Intel Xeon).", "Together these used 14 vCPU-hours."]}}